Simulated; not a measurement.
{"material": "Fddd BaAu₂P₄(011) on Fd-3m Si(111)", "family": "junctions of semiconductors and insulators", "design": {"substrate": "Si", "film": "BaAu2P4", "fit": 1}, "method": "One abrupt interface between two stoichiometric slabs in vacuum, at 0 K, with the film strained to the substrate. Indices are on the axes of each space group's standard setting. Each crystal was relaxed beforehand in r²SCAN+rVV10 in VASP. The learned potential PET-MAD ranked its faces and endings, and with D3 chose the arrangement, and but for magnetic metals and some other magnets set the film's thinning and inner displacements and each slab's far face, which DFT holds as they are. r²SCAN+rVV10 in our DFT code (PAW, 480 eV, dipole correction) relaxed up to 6 Å on each side of the interface, and the same atoms of each slab alone, for up to three pairs of endings. The values are those of the pair with the highest work of separation less the cost of its two cuts, which is the potential's less what the bare slabs gain in DFT. A bare slab of diamond, Si, Ge or SiC is then run again, as a single point, from parallel and opposed spins on its atoms that lack a fourth neighbour. If that lowers it by over 0.02 J/m², the joined cell is run from the same start. Where the other side then takes up moments, its bare slab is run from those. A cell that spin lowers by over 0.005 J/m², and leaves with a force of over 0.3 eV/Å, is relaxed again with it, and each cell's lowest state counts. That is done for the first pair of endings, and for any other that trails it by less than the first's bare slabs gain plus 0.15 J/m², and their ranking then counts each joined cell's gain too. Band edges are those of the unstrained bulk crystals in HSE06, plus any spin–orbit shift, lined up by the atoms' potentials in each slab's middle, and followed to the interface along any field there. The spin–orbit shifts of BaAu₂P₄ are from r²SCAN in VASP.", "check_against_measurements": {"summary": "The valence offsets were compared with published measurements on 103 pairs, whatever face was measured, and the conduction offsets on 40, many of them derived from measured gaps. They were 0.91 and 0.93 eV off (root mean square). Half of the valence offsets were within 0.38 eV, but 19 missed by over 1 eV, and the worst by 3.9 eV. Sorted afterwards, those with a face that is said to be made neutral by a partly filled plane, or with a warning of a field, did no better than predicting no change, and those with a gap of over 6 eV were about 1.2 eV off. The work and the dipole are unchecked. About a fifth of the library was added after this comparison: most of its magnets, ordered alloys and semimetals, every crystal of over 24 atoms, and those with Pr, Nd or a noble gas.", "properties": {"valence offset": {"bar": "missed, with a mean error in a change of 0.92 eV, against a bar of 0.35 and 1.76 for predicting no change", "least_change_taken_as_resolved": "0.95 eV"}, "conduction offset": {"bar": "missed, with a mean error in a change of 0.70 eV, against a bar of 0.35 and 1.42 for predicting no change", "least_change_taken_as_resolved": "0.95 eV"}}}, "known_limit": "Our DFT code often warns that a k-mesh, which is shifted off Γ, lacks the crystal's symmetry. For 107 bulk crystals with that warning, the HSE06 gaps were within 0.1 eV of VASP's. Its effect on the slabs is untested.", "warnings": ["Nothing tests how far the two crystals would react in time, or whether this interface could be grown. Other faces, endings or oxygen contents can give very different values."], "caution": "Some of these results are doubtful; see the notes after them.", "substrate": {"formula": "Si", "space_group": "Fd-3m", "lattice_lengths_A": [5.431, 5.431, 5.431], "face": "(111)", "cells_in_the_ending": 1, "outer_planes_before_relaxing": "Si, Si at 0.8 Å", "hse06_gap_eV": 1.12, "r2scan_rvv10_gap_without_spin_orbit_coupling_eV": 0.72, "spin_orbit_coupling_included": false, "bare_ionisation_energy_eV": 5.17, "bare_electron_affinity_eV": 4.06}, "film": {"formula": "BaAu2P4", "space_group": "Fddd", "lattice_lengths_A": [6.518, 8.895, 21.862], "face": "(011)", "cells_in_the_ending": 1, "outer_planes_before_relaxing": "Au₂P₂, P₂ at 1.3 Å, Ba₂ at 1.6 Å, P₂ at 1.9 Å", "on_the_relaxed_bare_face": "each element's outermost atom lies at a depth of 0.0 Å for P, 0.2 Å for Au and 1.6 Å for Ba", "note": "The lattice lengths are the unstrained crystal's, and the bare levels the strained film's.", "hse06_gap_eV": 0.75, "r2scan_rvv10_gap_without_spin_orbit_coupling_eV": 0.48, "spin_orbit_coupling_included": true, "bare_ionisation_energy_eV": 4.89, "bare_electron_affinity_eV": 4.13}, "fit": "1 cell of BaAu₂P₄(011) on 6 of Si(111), with [100] along [1-21], in 76.6 Å² and 186 atoms; the film is strained by +2.1% and −2.4% in the plane and +0.1% along its normal", "values": {"valence_offset_eV": -0.02, "conduction_offset_eV": -0.38, "work_of_separation_J_per_m2": 1.76, "shortest_distance_across_A": 2.23, "interface_dipole_eV": -0.31, "alignment": "between types I and II, as the two valence edges are nearly level"}, "standard_errors": {}, "definitions": {"valence_offset_eV": "The film's valence edge less the substrate's.", "conduction_offset_eV": "The film's conduction edge less the substrate's.", "work_of_separation_J_per_m2": "The energy to part the interface into two relaxed slabs, with the film still strained.", "shortest_distance_across_A": "The shortest distance between an atom of the substrate and one of the film.", "interface_dipole_eV": "How far joining raises the film's levels against the substrate's, from where a common vacuum level puts them."}, "search": ["the learned potential PET-MAD, with D3's dispersion, relaxed 32 placings, and has a work of separation of 1.78 J/m² for this one", "Si ends, before relaxing and in one cell of its face, in Si, Si at 0.8 Å", "BaAu₂P₄ ends, before relaxing and in one cell of its face, in Au₂P₂, P₂ at 1.3 Å, Ba₂ at 1.6 Å, P₂ at 1.9 Å", "the far face of Si, away from the interface, is capped with hydrogen, which the count of atoms includes"], "other_endings": [], "bonding": "shortest distance across 2.23 Å (P–Si, the film's atom first); contacts within 1.17 times their covalent radii and 0.7 Å of both atoms' shortest: P–Si 2.6 per nm² at 2.23–2.25 Å, Au–Si 2.6 per nm² at 2.52–2.53 Å, Ba–Si 2.6 per nm² at 3.38–3.39 Å", "structure": {"cell_A": [[0.0, 6.652, 0.0], [-11.521, 0.0, 0.0], [0.0, 0.0, 64.0]], "symbols": "Si Si Si Si Si Si Si Si Si Si Si Si Si Si Si Si H Si Si Si Si Si Si Si Si Si Si Si Si Si Si Si Si H Si Si Si Si Si Si Si Si Si Si Si Si Si Si Si Si H Si Si Si Si Si Si Si Si Si Si Si Si Si Si Si Si H Si Si Si Si Si Si Si Si Si Si Si Si Si Si Si Si H Si Si Si Si Si Si Si Si Si Si Si Si Si Si Si Si H P P Au Au P P Ba Ba P P Au Au P P P P Au Au P P Ba Ba P P Au Au P P P P Au Au P P Ba Ba P P Au Au P P P P Au Au P P Ba Ba P P Au Au P P P P Au Au P P Ba Ba P P Au Au P P P P Au Au P P Ba Ba P P Au Au P P", "substrate_atoms": 102, "positions_from_the_learned_potential_A": [[-7.67, 0.0, 8.53], [-5.75, 1.11, 9.29], [-5.75, 1.11, 11.64], [-7.67, 2.22, 12.42], [-7.68, 2.22, 14.77], [-7.68, -0.0, 15.55], [-7.68, -0.0, 17.9], [-5.76, 1.11, 18.68], [-5.76, 1.11, 21.04], [-7.68, 2.22, 21.82], [-7.68, 2.22, 24.17], [-7.68, -0.0, 24.96], [-7.69, 6.64, 27.29], [-5.77, 1.1, 28.04], [-5.84, 1.12, 30.37], [-7.69, 2.19, 31.39], [-7.67, 0.01, 7.04], [-9.59, 3.33, 8.53], [-7.67, 4.44, 9.29], [-7.67, 4.44, 11.64], [-9.59, 5.55, 12.42], [-9.6, 5.54, 14.77], [-9.6, 3.33, 15.55], [-9.6, 3.33, 17.9], [-7.68, 4.43, 18.68], [-7.68, 4.43, 21.04], [-9.6, 5.54, 21.82], [-9.6, 5.54, 24.17], [-9.6, 3.33, 24.96], [-9.61, 3.34, 27.3], [-7.7, 4.44, 28.14], [-7.73, 4.38, 30.53], [-9.64, 5.64, 31.18], [-9.59, 3.33, 7.04], [-3.83, 0.0, 8.53], [-1.91, 1.11, 9.29], [-1.91, 1.11, 11.64], [-3.83, 2.22, 12.42], [-3.84, 2.22, 14.77], [-3.84, -0.0, 15.55], [-3.84, -0.0, 17.9], [-1.92, 1.11, 18.68], [-1.92, 1.11, 21.04], [-3.84, 2.22, 21.82], [-3.84, 2.22, 24.17], [-3.84, -0.0, 24.96], [-3.84, 6.63, 27.31], [-1.93, 1.1, 28.1], [-1.92, 1.05, 30.46], [-3.88, 2.15, 31.16], [-3.83, 0.01, 7.04], [-5.75, 3.33, 8.53], [-3.83, 4.44, 9.29], [-3.83, 4.44, 11.64], [-5.75, 5.55, 12.42], [-5.76, 5.54, 14.77], [-5.76, 3.33, 15.55], [-5.76, 3.33, 17.9], [-3.84, 4.43, 18.68], [-3.84, 4.43, 21.04], [-5.76, 5.54, 21.82], [-5.76, 5.54, 24.17], [-5.76, 3.33, 24.96], [-5.77, 3.33, 27.31], [-3.84, 4.41, 28.13], [-3.79, 4.43, 30.51], [-5.76, 5.53, 31.14], [-5.75, 3.33, 7.04], [-11.51, 0.0, 8.53], [-9.59, 1.11, 9.29], [-9.59, 1.11, 11.64], [-11.51, 2.22, 12.42], [-0.0, 2.22, 14.77], [-11.52, -0.0, 15.55], [-11.52, -0.0, 17.9], [-9.6, 1.11, 18.68], [-9.6, 1.11, 21.04], [0.0, 2.22, 21.82], [0.0, 2.22, 24.17], [-11.52, -0.0, 24.96], [-0.01, 6.65, 27.3], [-9.6, 1.12, 28.04], [-9.55, 1.18, 30.37], [-11.5, 2.26, 31.13], [-11.51, 0.01, 7.04], [-1.91, 3.33, 8.53], [-11.51, 4.44, 9.29], [-11.51, 4.44, 11.64], [-1.91, 5.55, 12.42], [-1.92, 5.54, 14.77], [-1.92, 3.33, 15.55], [-1.92, 3.33, 17.9], [-0.0, 4.43, 18.68], [-0.0, 4.43, 21.04], [-1.92, 5.54, 21.82], [-1.92, 5.54, 24.17], [-1.92, 3.33, 24.96], [-1.92, 3.32, 27.31], [-0.01, 4.44, 28.12], [-0.07, 4.51, 30.49], [-1.94, 5.56, 31.45], [-1.91, 3.33, 7.04], [-7.07, 5.16, 56.89], [-1.33, 2.6, 56.96], [-2.67, 4.48, 56.61], [-8.44, 3.29, 56.61], [-9.3, 1.21, 55.81], [-3.52, 6.55, 55.81], [-5.21, 2.74, 55.41], [-11.0, 5.02, 55.4], [-7.38, 0.11, 55.45], [-1.62, 1.04, 55.47], [-1.98, 2.95, 54.11], [-7.73, 4.81, 54.13], [-9.79, 1.85, 53.77], [-4.02, 5.94, 53.76], [-7.94, 2.78, 52.94], [-2.17, 5.0, 52.94], [-4.15, 1.38, 52.62], [-9.9, 6.42, 52.62], [-10.54, 4.37, 51.59], [-4.82, 3.44, 51.59], [-6.72, 6.37, 51.3], [-0.96, 1.42, 51.28], [-8.66, 3.41, 50.98], [-2.88, 4.34, 50.99], [-3.5, 6.37, 49.95], [-9.28, 1.38, 49.94], [-11.33, 5.11, 49.69], [-5.56, 2.69, 49.67], [-9.51, 6.0, 48.76], [-3.77, 1.76, 48.78], [-5.81, 4.74, 48.5], [-0.05, 3.07, 48.51], [-0.66, 1.04, 47.47], [-6.45, 0.11, 47.47], [-8.36, 3.04, 47.17], [-2.6, 4.75, 47.16], [-10.29, 0.08, 46.86], [-4.52, 1.01, 46.86], [-5.14, 3.05, 45.83], [-10.92, 4.71, 45.82], [-1.45, 1.78, 45.57], [-7.2, 6.01, 45.55], [-11.15, 2.67, 44.64], [-5.41, 5.08, 44.66], [-7.45, 1.41, 44.38], [-1.69, 6.4, 44.39], [-2.29, 4.37, 43.35], [-8.09, 3.44, 43.34], [-9.99, 6.37, 43.05], [-4.24, 1.42, 43.04], [-0.41, 3.41, 42.74], [-6.15, 4.34, 42.74], [-6.78, 6.37, 41.71], [-1.03, 1.38, 41.7], [-3.08, 5.11, 41.45], [-8.84, 2.69, 41.43], [-1.26, 6.0, 40.52], [-7.04, 1.76, 40.53], [-9.08, 4.74, 40.26], [-3.32, 3.07, 40.27], [-3.93, 1.04, 39.23], [-9.72, 0.11, 39.22], [-0.11, 3.04, 38.93], [-5.87, 4.75, 38.92], [-2.04, 0.08, 38.62], [-7.79, 1.01, 38.62], [-8.42, 3.07, 37.61], [-2.68, 4.68, 37.61], [-4.68, 1.73, 37.28], [-10.45, 6.04, 37.28], [-2.84, 2.63, 36.42], [-8.61, 5.13, 36.44], [-10.6, 1.45, 36.14], [-4.85, 6.32, 36.15], [-5.31, 4.4, 34.79], [-11.07, 3.38, 34.82], [-1.71, 6.09, 34.81], [-7.47, 1.7, 34.75], [-3.39, 3.32, 34.41], [-9.16, 4.48, 34.42], [-10.08, 6.49, 33.5], [-4.28, 1.31, 33.48], [-5.68, 6.0, 33.33], [-11.49, 1.8, 33.34]], "relaxed_positions_A": [[-7.67, 0.0, 8.53], [-5.75, 1.11, 9.29], [-5.75, 1.11, 11.64], [-7.67, 2.22, 12.42], [-7.68, 2.22, 14.77], [-7.68, 0.0, 15.55], [-7.68, 0.0, 17.9], [-5.76, 1.11, 18.68], [-5.76, 1.11, 21.04], [-7.68, 2.22, 21.82], [-7.68, 2.22, 24.17], [-7.68, 0.0, 24.96], [-7.69, 6.63, 27.3], [-5.77, 1.11, 28.03], [-5.88, 1.14, 30.37], [-7.69, 2.2, 31.46], [-7.67, 0.01, 7.04], [-9.59, 3.33, 8.53], [-7.67, 4.44, 9.29], [-7.67, 4.44, 11.64], [-9.59, 5.55, 12.42], [-9.6, 5.54, 14.77], [-9.6, 3.33, 15.55], [-9.6, 3.33, 17.9], [-7.68, 4.43, 18.68], [-7.68, 4.43, 21.04], [-9.6, 5.54, 21.82], [-9.6, 5.54, 24.17], [-9.6, 3.33, 24.96], [-9.61, 3.34, 27.31], [-7.71, 4.43, 28.15], [-7.72, 4.37, 30.54], [-9.64, 5.63, 31.13], [-9.59, 3.33, 7.04], [-3.83, 0.0, 8.53], [-1.91, 1.11, 9.29], [-1.91, 1.11, 11.64], [-3.83, 2.22, 12.42], [-3.84, 2.22, 14.77], [-3.84, 0.0, 15.55], [-3.84, 0.0, 17.9], [-1.92, 1.11, 18.68], [-1.92, 1.11, 21.04], [-3.84, 2.22, 21.82], [-3.84, 2.22, 24.17], [-3.84, 0.0, 24.96], [-3.85, 6.63, 27.32], [-1.94, 1.1, 28.09], [-1.92, 1.02, 30.46], [-3.89, 2.15, 31.09], [-3.83, 0.01, 7.04], [-5.75, 3.33, 8.53], [-3.83, 4.44, 9.29], [-3.83, 4.44, 11.64], [-5.75, 5.55, 12.42], [-5.76, 5.54, 14.77], [-5.76, 3.33, 15.55], [-5.76, 3.33, 17.9], [-3.84, 4.43, 18.68], [-3.84, 4.43, 21.04], [-5.76, 5.54, 21.82], [-5.76, 5.54, 24.17], [-5.76, 3.33, 24.96], [-5.77, 3.34, 27.32], [-3.83, 4.4, 28.14], [-3.77, 4.45, 30.52], [-5.76, 5.55, 31.09], [-5.75, 3.33, 7.04], [-11.51, 0.0, 8.53], [-9.59, 1.11, 9.29], [-9.59, 1.11, 11.64], [-11.51, 2.22, 12.42], [0.0, 2.22, 14.77], [-11.52, 0.0, 15.55], [-11.52, 0.0, 17.9], [-9.6, 1.11, 18.68], [-9.6, 1.11, 21.04], [0.0, 2.22, 21.82], [0.0, 2.22, 24.17], [-11.52, 0.0, 24.96], [-0.01, 6.65, 27.31], [-9.59, 1.1, 28.04], [-9.53, 1.2, 30.38], [-11.52, 2.24, 31.1], [-11.51, 0.01, 7.04], [-1.91, 3.33, 8.53], [-11.51, 4.44, 9.29], [-11.51, 4.44, 11.64], [-1.91, 5.55, 12.42], [-1.92, 5.54, 14.77], [-1.92, 3.33, 15.55], [-1.92, 3.33, 17.9], [0.0, 4.43, 18.68], [0.0, 4.43, 21.04], [-1.92, 5.54, 21.82], [-1.92, 5.54, 24.17], [-1.92, 3.33, 24.96], [-1.92, 3.32, 27.32], [-0.0, 4.44, 28.13], [-0.1, 4.5, 30.51], [-1.94, 5.56, 31.52], [-1.91, 3.33, 7.04], [-7.09, 5.18, 56.83], [-1.36, 2.62, 56.9], [-2.69, 4.5, 56.54], [-8.46, 3.31, 56.54], [-9.32, 1.24, 55.75], [-3.54, 6.57, 55.74], [-5.24, 2.76, 55.35], [-11.02, 5.05, 55.33], [-7.41, 0.13, 55.39], [-1.64, 1.07, 55.4], [-2.01, 2.98, 54.04], [-7.75, 4.84, 54.06], [-9.81, 1.87, 53.71], [-4.04, 5.96, 53.7], [-7.96, 2.8, 52.88], [-2.19, 5.03, 52.88], [-4.18, 1.4, 52.55], [-9.92, 6.44, 52.56], [-10.57, 4.39, 51.53], [-4.84, 3.46, 51.52], [-6.74, 6.39, 51.23], [-0.99, 1.44, 51.22], [-8.68, 3.43, 50.91], [-2.9, 4.36, 50.92], [-3.53, 6.39, 49.89], [-9.3, 1.41, 49.88], [-11.35, 5.13, 49.62], [-5.59, 2.71, 49.61], [-9.53, 6.02, 48.7], [-3.79, 1.78, 48.71], [-5.83, 4.76, 48.44], [-0.07, 3.09, 48.45], [-0.68, 1.07, 47.41], [-6.47, 0.13, 47.4], [-8.38, 3.07, 47.11], [-2.62, 4.77, 47.1], [-10.32, 0.1, 46.79], [-4.54, 1.03, 46.8], [-5.16, 3.07, 45.77], [-10.94, 4.73, 45.76], [-1.47, 1.8, 45.5], [-7.22, 6.04, 45.49], [-11.17, 2.69, 44.58], [-5.43, 5.1, 44.59], [-7.47, 1.43, 44.32], [-1.71, 6.42, 44.33], [-2.32, 4.39, 43.29], [-8.11, 3.46, 43.28], [-10.02, 6.39, 42.99], [-4.26, 1.44, 42.98], [-0.43, 3.43, 42.67], [-6.17, 4.36, 42.68], [-6.8, 6.39, 41.65], [-1.05, 1.41, 41.63], [-3.1, 5.13, 41.38], [-8.86, 2.71, 41.37], [-1.29, 6.02, 40.46], [-7.06, 1.78, 40.47], [-9.11, 4.76, 40.2], [-3.35, 3.09, 40.21], [-3.95, 1.07, 39.16], [-9.75, 0.13, 39.16], [-0.13, 3.07, 38.87], [-5.89, 4.77, 38.85], [-2.07, 0.1, 38.55], [-7.81, 1.03, 38.56], [-8.43, 3.1, 37.54], [-2.7, 4.69, 37.55], [-4.69, 1.79, 37.22], [-10.45, 6.02, 37.22], [-2.82, 2.64, 36.33], [-8.58, 5.17, 36.33], [-10.58, 1.45, 36.09], [-4.81, 6.37, 36.1], [-5.27, 4.46, 34.72], [-11.06, 3.37, 34.74], [-1.64, 6.1, 34.84], [-7.4, 1.7, 34.81], [-3.33, 3.38, 34.32], [-9.11, 4.42, 34.33], [-10.03, 6.47, 33.48], [-4.23, 1.34, 33.45], [-5.67, 6.06, 33.27], [-11.49, 1.77, 33.3]], "largest_force_eV_per_A": 0.021}, "spins_of_the_dangling_bonds": ["from a start with opposed spins, and in our DFT code's spheres, the 6 atoms with dangling bonds on Si's joining face keep 0.23 µB, of both signs, when it's bare, and next to none in the joined cell", "spin on the dangling bonds of its joining face lowers Si's bare slab by 0.21 J/m², once it's relaxed again", "BaAu₂P₄ takes up moments at its far face, away from the interface, once the joined cell has spin, so its bare slab was run from those too, and the joined cell's gain includes theirs", "BaAu₂P₄'s joining face magnetises too when it's bare, and its bare levels are those of that state", "spin lowers BaAu₂P₄'s bare slab by 0.06 J/m², once it's relaxed again, over both of its faces", "starting the dangling bonds with spin lowers the joined cell by 0.02 J/m²"], "notes_on_the_results": {"warnings": ["Alone, the slab of Si isn't fully reconstructed, and only its spins keep states out of the depths of its gap. Its bare levels, the dipole and the work may therefore be far from a real surface's, and so may the line-up where the crystals hardly bond.", "Alone, the slab of BaAu₂P₄ isn't fully reconstructed, and only its spins keep states out of the depths of its gap. Its bare levels, the dipole and the work may therefore be far from a real surface's, and so may the line-up where the crystals hardly bond.", "Alone, the slab of BaAu₂P₄ has rearranged, moving an atom of P by 1.2 Å, much as in the joined cell. Its bare levels are that slab's, and the work is measured against it.", "The dangling bonds' spins were started only in the collinear ways that the method names, on structures that were found without them. r²SCAN often favours magnetism too much, and the real face may have none."]}, "run_times": ["structure search with the learned potential PET-MAD and D3 (186 atoms): 289 s on 16 vCPUs (Intel Xeon).", "r²SCAN+rVV10 potentials and edges of a bulk crystal in our DFT code, 2 runs (2 to 14 atoms): 5 to 11 s each on 16 vCPUs (AMD EPYC, Intel Xeon).", "HSE06 band edges of a bulk crystal in our DFT code, 2 runs (2 to 14 atoms): 6 to 13 s each on 16 vCPUs (AMD EPYC, Intel Xeon).", "r²SCAN+rVV10 relaxation of a slab in our DFT code, 3 runs (84 to 186 atoms): 84 to 918 s each on 16 vCPUs (AMD EPYC, Intel Xeon).", "r²SCAN+rVV10 single point of a slab in our DFT code, 3 runs (84 to 186 atoms): 33 to 250 s each on 16 vCPUs (AMD EPYC).", "r²SCAN+rVV10 single point of a slab, from further starts of its spins, in our DFT code, 6 runs (84 to 186 atoms): 60 to 563 s each on 16 vCPUs (AMD EPYC, Intel Xeon).", "r²SCAN+rVV10 relaxation of a slab, from further starts of its spins, in our DFT code, 2 runs (84 to 102 atoms): 270 to 624 s each on 16 vCPUs (AMD EPYC, Intel Xeon).", "HSE06 band edges of Si, at listed points and over the zone, in our DFT code (2 atoms): 7 s on 16 vCPUs (AMD EPYC).", "HSE06 band edges of BaAu₂P₄, at listed points and over the zone, in our DFT code (14 atoms): 24 s on 16 vCPUs (Intel Xeon)."]}